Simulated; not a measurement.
{"film": "amorphous In–Nb oxide (In:Nb = 5:1)", "defect": "one H in an oxygen vacancy", "series": "Single H atoms in oxygen vacancies in amorphous In–Nb oxide (In:Nb = 5:1), from site to site", "method": "Plane-wave PAW DFT in our DFT code, at the one k-point (¼, ¼, ¼) and at the film's own fixed lattice. r²SCAN found the structures, with the middle of a smooth cutoff at 330 eV in the searches and then at 540 eV. HSE06, DD-PBE0 and HISS are single points at those structures, at 510 eV. DD-PBE0 has 1/ε∞ = 0.242 of exact exchange, by the film's calculated ε∞, and HISS is a double range-separated hybrid. An even number of electrons was relaxed without spin, and then tested for a lower magnetic state in r²SCAN, but in the hybrids' single points only at saddles with a narrow gap, and where Nb has about a fifth or more of r²SCAN's highest filled level. \"HSE06, relaxed\" is no single point, but has each structure converged again in HSE06. At each charge DFT relaxed starting structures about the site, and for a full shell that stayed there a learned potential proposed more. The lowest form at the site was taken, which needn't be the lowest in the cell. Where hops were searched, it then settled, step by step, into any lower minimum that it reaches with its electrons kept, either over less than 0.2 eV or, if that minimum is no hop away, by a way no higher than its lowest hop. Values are for the settled form unless they say otherwise. No search was made for single electrons on one or two Nb ions, which r²SCAN may not hold. Only forms with the H on metal were searched, and a hydroxyl beside trapped electrons may lie lower, as one did by 1.1 eV in r²SCAN in a cell of amorphous SnO₂. Further electrons count as the defect's if a metal within 4.2 Å of the H has a good share of them, so their trap may be a new bond beside it. Some starts at −1 moved metals, an O or the H by 1 to 3 Å to make room for one, and how fast such a form arises is unknown. The learned potential followed up only the first round of those starts, and only where that gave a new or lower form. A hop moves an O or H by over 1.5 Å to another site, or changes what an H is bonded to. It keeps any trapped electrons at every minimum and saddle on its way, and in r²SCAN has a barrier back of at least 0.15 eV. Its barrier is r²SCAN's highest saddle over the start, with no zero-point energy or correction for images. Where it has several, those within 0.1 eV of that one were tested too, and some lower ones, as where its prefactor is large. Its rate adds the waiting time over any of them that lengthens the wait by a quarter or more in some method. An untested one may still be the slowest. A rate is along that one way, and counts no time in any minimum but the start. A hop's end may fall further. A single hop may be undone, so these aren't the activation energies of diffusion. Climbing-image nudged elastic bands (NEBs) ran towards the likeliest neighbouring minima. A saddle was sought at each hump, and any that converged was relaxed down both sides, until saddles, or NEBs with no hump, joined the two ends, or a few rounds had run. The lowest hops found are given, with each sort of end in turn. Rates are from harmonic transition-state theory with quantum modes and no thermal expansion, times Skodje and Truhlar's tunnelling factor for a parabolic barrier. A prefactor is one saddle's rate divided by exp(−barrier/kT), so it includes the zero-point energy, which the barrier leaves out. Every method's rate has r²SCAN's prefactor, in which any other mode within 15 cm⁻¹ of zero counts as 15. The modes are the whole cell's, at the lower cutoff. Structures and charges are r²SCAN's. A metal counts as bonded to O and to H within 2.65 and 2.45 Å for In and 2.65 and 2.35 Å for Nb. A bond to O is broken or made if it passes that by 0.15 Å on both sides. Coordinates are in Å from the O, the vacant site, the H or the middle of two H.", "film's_making": "The film is modelled by 6 cubic and periodic cells of 160 atoms, with no surface and no hydrogen of their own. They're fully oxidised (In at +3, Nb at +5), so no cation dopes them, and they have no carriers. A learned potential cooled each from a melt, at 30 K/ps from 1,900 to 700 K, at no pressure. Its cations began mixed at random, and cells so small can't show whether they would separate. r²SCAN relaxed the cells to zero pressure, though a cube keeps a shear stress, mostly of 1 to 2 GPa, and aged them: it put a vacancy (neutral, and +2) or a proton at each O, or a hydride beside each metal atom, relaxed, undid that and relaxed again, and kept forms that were over 0.04 eV lower with no O–O or metal–metal bond. A wider search can still find lower ones. A sputtered or ALD film isn't made so, and its structure may differ.", "known_errors": "A random sample of defects was repeated, across some tens of amorphous oxides of In or Sn with various other cations. At the same structures, 55 r²SCAN barriers differed in VASP by 0.04 eV (root mean square; 5% of their mean). Against the RPA at the same structures, 227 barriers differed by 14% of their mean in r²SCAN, 8% in HSE06, 7% in DD-PBE0 and 18% in HISS (root mean squares). On average r²SCAN's were 7% lower, and HISS's 7% higher. The following tests are of the same methods in amorphous In–Ga–Zn oxides, and not in this film. At 34 sites r²SCAN's search was repeated with twice the effort and another seed. Of their 50 lowest barriers, 37 stayed within 0.05 eV. The rest moved by a median of 24%, and three several-fold, mostly as the defect began in another form. At the full cutoff and with opposite finite differences, 12 hops' r²SCAN prefactors moved by 0.08 of a decade (root mean square; 20%), but the harmonic approximation itself wasn't tested. Converged again in cells eight times as large, in r²SCAN at the lower cutoff, 61 barriers moved by 0.10 eV (root mean square; 12% of their mean), and most where the defect rearranges the film widely. Nine more had saddles whose filled level lay over r²SCAN's conduction edge or within 0.3 eV of it, and at least four of those ionised. Even with their electrons kept at the defect, the nine fell by 25% on average (17% in HSE06 at those structures), and two by over 75%.", "lab_check": "Nothing that this method gives for defects in this film has been checked against measurements. Against six measured amorphous oxides with Sn or Mg, HSE06's gaps were on average 31% too narrow, and HISS's and DD-PBE0's 12 and 15% off (root mean squares). What follows is of the same method in oxides of In, Ga and Zn alone. We found no measured barrier or rate that is known to be this defect's, so these values are unchecked. Models of films' anneals and transistors' drift that were built on like calculations have missed their tests against measurements.", "cell": {"atoms": "In50 Nb10 O100", "side_Å": 12.85, "film's_density_g/cm³": 6.45}, "site": "cell 4, site 155 (In2Nb), an O that was chosen at random, apart from its cell's others", "charges": [{"charge": "+1", "start": {"vacant_O_site_in_the_perfect_film": {"its_metals_(and_how_many_O_each_has)": "Nb at 2.03 Å (6 O), In at 2.10 Å (7 O), In at 2.12 Å (5 O)", "Bader_charge_e": -1.25, "electron's_potential_energy_over_the_mean_at_O_eV": 0.03}, "hydrogen_is": "H on metal", "hydrogen": [{"nearest_O_Å": 2.579, "its_metals": "In at 1.78 Å (5 O), Nb at 2.23 Å (5 O)", "Bader_charge_e": -0.43}]}, "search": "49 relaxations at neighbouring places, 21 NEBs and 29 saddles", "ionising": "It can give electrons to the conduction band, as it becomes a hydroxyl. In r²SCAN the lowest such way found has its top 1.29 eV over the start. That is only an upper bound, and has no rate, since the band lies well over its true edge at this k-point.", "hops": "None with a converged saddle and its electrons trapped all the way was found within about 3 eV, which doesn't show that there is none."}], "note_on_the_runs": "A run of rough relaxations has up to four, with the time of all and the steps of the longest.", "run_times": ["rough r²SCAN relaxations of a search, in our DFT code, 15 runs (160 atoms): 433 to 2,272 s each on 4 vCPUs (AMD EPYC, Intel Xeon).", "rough r²SCAN bands, with their saddles and descents, in our DFT code, 21 runs (160 atoms): 298 to 15,340 s each on 4 vCPUs (AMD EPYC, Intel Xeon).", "r²SCAN saddle search and single point, in our DFT code (160 atoms): 322 s on 8 vCPUs (AMD EPYC)."]}